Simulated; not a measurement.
{"series": "Single impacts of Ar at 50 eV on Si(100), at 75° from the normal, aimed at point 2 of an evenly scattered sequence", "what_changes": "the surface's ending or coverage, and with it the atoms at the aim", "about": "These values are gathered from the members' own records, and the series may have further members that aren't given here. A pair of members is compared in the methods that have both. The methods disagree on it if two put it in opposite orders, each by more than any stated margin, and it's otherwise too close to tell if one is within that margin. Signs are counted likewise. A percentage is null where the mean size is within the margin. Agreement between methods doesn't show that they're right.", "quantities": [{"quantity": "the share of its energy that the projectile takes away, in %", "methods_and_checks": ["Each value is from one trajectory of a neutral atom into a slab at rest, by Born–Oppenheimer dynamics in VASP in the functional that is named. It hasn't been checked against measurements. The periodic cells are small, which can change what leaves and the damage. Such cells were tested against much larger ones with Ar, on a learned potential. Where either cell lost an atom off its top, both lost as many in about 70%. The counts of broken bonds differed by 28% of their mean. Bonds are judged by distance."], "members": [{"member": "Si(100)-(2×1), with one Br on each dimer atom", "note": "In r²SCAN: The Ar is reflected, and keeps 45.95 eV (91.9% of its energy). Nothing else leaves within 229 fs. No bond is left broken or new.", "r²SCAN": 91.9}, {"member": "Si(100)-(2×1), with one Cl on each dimer atom", "note": "In r²SCAN: The Ar is reflected, and keeps 44.44 eV (88.9% of its energy). Nothing else leaves within 567 fs. No bond is left broken or new.", "r²SCAN": 88.9}, {"member": "Si(100)-(2×1), with one F on each dimer atom", "note": "In r²SCAN: The Ar is reflected, and keeps 42.52 eV (85.0% of its energy). Nothing else leaves within 547 fs. Once relaxed, atoms of the slab that have moved by over 1 Å: 1 Si and 1 F (the deepest began 1.2 Å beneath the host's top). The furthest move is 2.86 Å. Bonds between its remaining atoms that are broken: 1 Si–Si and 1 Si–F. New ones: 1 Si–Si and 1 Si–F (1.63 to 2.47 Å).", "r²SCAN": 85.0}, {"member": "Si(100)-(2×1), with one H on each dimer atom", "note": "In r²SCAN: The Ar is reflected, and keeps 30.27 eV (60.5% of its energy). Nothing else leaves within 297 fs. Once relaxed, atoms of the slab that have moved by over 1 Å: 1 H (it began 1.4 Å above the host's top). The furthest move is 9.99 Å. Bonds between its remaining atoms that are broken: 1 Si–Si and 1 Si–H. New ones: 1 Si–H (1.51 Å). Its own record lists a doubt.", "r²SCAN": 60.5}, {"member": "bare Si(100), with buckled dimers (p(2×2))", "note": "In r²SCAN: The Ar is reflected, and keeps 38.34 eV (76.7% of its energy). Nothing else leaves within 573 fs. Once relaxed, the slab's remaining atoms are within 0.9 Å of their places, and no bond between them is broken or new.", "r²SCAN": 76.7}, {"member": "bare Si(100), with buckled dimers (p(2×2)), after adding 13.5 F per nm²", "note": "In r²SCAN: The Ar is reflected, and keeps 28.37 eV (56.7% of its energy). Nothing else leaves within 554 fs. Once relaxed, atoms of the slab that have moved by over 1 Å: 1 F (it began 0.7 Å above the host's top). The furthest move is 10.87 Å. Bonds between its remaining atoms that are broken: 1 Si–F and 1 Si–Si. New ones: 2 Si–F (1.73 to 1.77 Å). Its own record lists a doubt.", "r²SCAN": 56.7}]}, {"quantity": "the projectile's greatest depth beneath the top layer of Si atoms, in Å", "methods_and_checks": ["Each value is from one trajectory of a neutral atom into a slab at rest, by Born–Oppenheimer dynamics in VASP in the functional that is named. It hasn't been checked against measurements. That layer's height is the one above which the slab at rest has about one such atom per 30 Å²."], "members": [{"member": "Si(100)-(2×1), with one Br on each dimer atom", "note": "Its highest Si, which is bonded to 3 Si and 1 Br, lies 0.0 Å above that layer, and its highest atom of any kind 2.1 Å.", "r²SCAN": -3.28}, {"member": "Si(100)-(2×1), with one Cl on each dimer atom", "note": "Its highest Si, which is bonded to 3 Si and 1 Cl, lies 0.0 Å above that layer, and its highest atom of any kind 1.9 Å.", "r²SCAN": -3.66}, {"member": "Si(100)-(2×1), with one F on each dimer atom", "note": "Its highest Si, which is bonded to 3 Si and 1 F, lies 0.0 Å above that layer, and its highest atom of any kind 1.5 Å.", "r²SCAN": -3.02}, {"member": "Si(100)-(2×1), with one H on each dimer atom", "note": "Its highest Si, which is bonded to 3 Si and 1 H, lies 0.0 Å above that layer, and its highest atom of any kind 1.4 Å. Its own record lists a doubt.", "r²SCAN": -1.78}, {"member": "bare Si(100), with buckled dimers (p(2×2))", "note": "Its highest Si, which is bonded to 3 Si, lies 0.0 Å above that layer, and its highest atom of any kind 0.0 Å.", "r²SCAN": -1.26}, {"member": "bare Si(100), with buckled dimers (p(2×2)), after adding 13.5 F per nm²", "note": "Its highest Si, which is bonded to 2 Si and 2 F, lies 0.2 Å above that layer, and its highest atom of any kind 1.2 Å. Its own record lists a doubt.", "r²SCAN": -1.93}]}, {"quantity": "the greatest kinetic energy of any of the slab's atoms, in eV", "methods_and_checks": ["Each value is from one trajectory of a neutral atom into a slab at rest, by Born–Oppenheimer dynamics in VASP in the functional that is named. It hasn't been checked against measurements."], "members": [{"member": "Si(100)-(2×1), with one Br on each dimer atom", "r²SCAN": 2.88}, {"member": "Si(100)-(2×1), with one Cl on each dimer atom", "r²SCAN": 3.07}, {"member": "Si(100)-(2×1), with one F on each dimer atom", "r²SCAN": 3.51}, {"member": "Si(100)-(2×1), with one H on each dimer atom", "note": "Its own record lists a doubt.", "r²SCAN": 2.85}, {"member": "bare Si(100), with buckled dimers (p(2×2))", "r²SCAN": 7.87}, {"member": "bare Si(100), with buckled dimers (p(2×2)), after adding 13.5 F per nm²", "note": "Its own record lists a doubt.", "r²SCAN": 17.5}]}, {"quantity": "the potential energy at the step with the greatest force on the projectile, in eV", "methods_and_checks": ["Single points in VASP on structures from one r²SCAN trajectory for each member, counted from the slab at rest and the projectile far away. All the methods share those structures, and what an impact leaves is partly chance, so their agreement doesn't make a jump between members a trend. No such energy has been checked against a measurement."], "members": [{"member": "Si(100)-(2×1), with one Br on each dimer atom", "r²SCAN": 8.23, "r²SCAN+rVV10": 8.11, "PBEsol": 7.56, "RPBE": 8.52}, {"member": "Si(100)-(2×1), with one Cl on each dimer atom", "r²SCAN": 6.33, "r²SCAN+rVV10": 6.23, "PBEsol": 5.8, "RPBE": 6.52}, {"member": "Si(100)-(2×1), with one F on each dimer atom", "r²SCAN": 5.99, "r²SCAN+rVV10": 5.91, "PBEsol": 5.61, "RPBE": 6.19}, {"member": "Si(100)-(2×1), with one H on each dimer atom", "note": "Its own record lists a doubt.", "r²SCAN": 2.5, "r²SCAN+rVV10": 2.41, "PBEsol": 2.25, "RPBE": 2.65}, {"member": "bare Si(100), with buckled dimers (p(2×2))", "r²SCAN": 9.5, "r²SCAN+rVV10": 9.36, "PBEsol": 8.88, "RPBE": 9.97}, {"member": "bare Si(100), with buckled dimers (p(2×2)), after adding 13.5 F per nm²", "note": "Its own record lists a doubt.", "r²SCAN": 11.03, "r²SCAN+rVV10": 10.89, "PBEsol": 10.37, "RPBE": 11.37}], "agreement": {"margin": 0.2, "all methods": {"on_each_member's_sign": {"agree": 6, "disagree": 0}, "on_each_pair's_order": {"agree": 14, "disagree": 0, "too_close_to_tell": 1}}, "r²SCAN+rVV10 against r²SCAN": {"on_each_member's_sign": {"agree": 6, "disagree": 0}, "on_each_pair's_order": {"agree": 15, "disagree": 0}, "mean_difference": -0.112, "mean_absolute_difference_as_percent_of_the_mean_size": 1.5, "mean_absolute_difference_in_changes_between_members_as_percent_of_their_mean_size": 0.9}, "PBEsol against r²SCAN": {"on_each_member's_sign": {"agree": 6, "disagree": 0}, "on_each_pair's_order": {"agree": 14, "disagree": 0, "too_close_to_tell": 1}, "mean_difference": -0.518, "mean_absolute_difference_as_percent_of_the_mean_size": 7.1, "mean_absolute_difference_in_changes_between_members_as_percent_of_their_mean_size": 5.5}, "RPBE against r²SCAN": {"on_each_member's_sign": {"agree": 6, "disagree": 0}, "on_each_pair's_order": {"agree": 15, "disagree": 0}, "mean_difference": 0.273, "mean_absolute_difference_as_percent_of_the_mean_size": 3.8, "mean_absolute_difference_in_changes_between_members_as_percent_of_their_mean_size": 3.9}}}, {"quantity": "the lasting energy of the relaxed slab and of all that left it, in eV", "methods_and_checks": ["Single points in VASP on structures from one r²SCAN trajectory for each member, counted from the slab at rest and the projectile far away. All the methods share those structures, and what an impact leaves is partly chance, so their agreement doesn't make a jump between members a trend. No such energy has been checked against a measurement. The periodic cells are small, which can change what leaves and the damage. Such cells were tested against much larger ones with Ar, on a learned potential. Where either cell lost an atom off its top, both lost as many in about 70%. The counts of broken bonds differed by 28% of their mean. Bonds are judged by distance."], "members": [{"member": "Si(100)-(2×1), with one Br on each dimer atom", "note": "No bond is left broken or new."}, {"member": "Si(100)-(2×1), with one Cl on each dimer atom", "note": "No bond is left broken or new."}, {"member": "Si(100)-(2×1), with one F on each dimer atom", "note": "One k-point couples the damage to its periodic images, so each method's value includes +0.14 eV, by which a shifted 2×2 mesh changes r²SCAN's on the same structures.", "r²SCAN": 1.24, "r²SCAN+rVV10": 1.2, "PBEsol": 1.04, "RPBE": 1.25}, {"member": "Si(100)-(2×1), with one H on each dimer atom", "note": "One k-point couples the damage to its periodic images, so each method's value includes +0.11 eV, by which a shifted 2×2 mesh changes r²SCAN's on the same structures. Its own record lists a doubt.", "r²SCAN": 2.51, "r²SCAN+rVV10": 2.49, "PBEsol": 2.5, "RPBE": 2.55}, {"member": "bare Si(100), with buckled dimers (p(2×2))", "note": "One k-point couples the damage to its periodic images, so each method's value includes +0.23 eV, by which a shifted 2×2 mesh changes r²SCAN's on the same structures.", "r²SCAN": 0.21, "r²SCAN+rVV10": 0.18, "PBEsol": 0.08, "RPBE": 0.36}, {"member": "bare Si(100), with buckled dimers (p(2×2)), after adding 13.5 F per nm²", "note": "One k-point couples the damage to its periodic images, so each method's value includes +0.17 eV, by which a shifted 2×2 mesh changes r²SCAN's on the same structures. Its own record lists a doubt.", "r²SCAN": 3.29, "r²SCAN+rVV10": 3.27, "PBEsol": 2.97, "RPBE": 3.19}], "agreement": {"margin": 0.3, "all methods": {"on_each_member's_sign": {"agree": 3, "disagree": 0, "too_close_to_tell": 1}, "on_each_pair's_order": {"agree": 6, "disagree": 0}}, "r²SCAN+rVV10 against r²SCAN": {"on_each_member's_sign": {"agree": 3, "disagree": 0, "too_close_to_tell": 1}, "on_each_pair's_order": {"agree": 6, "disagree": 0}, "mean_difference": -0.0275, "mean_absolute_difference_as_percent_of_the_mean_size": 1.5, "mean_absolute_difference_in_changes_between_members_as_percent_of_their_mean_size": 0.7}, "PBEsol against r²SCAN": {"on_each_member's_sign": {"agree": 3, "disagree": 0, "too_close_to_tell": 1}, "on_each_pair's_order": {"agree": 6, "disagree": 0}, "mean_difference": -0.165, "mean_absolute_difference_as_percent_of_the_mean_size": 9.1, "mean_absolute_difference_in_changes_between_members_as_percent_of_their_mean_size": 9.5}, "RPBE against r²SCAN": {"on_each_member's_sign": {"agree": 3, "disagree": 0, "too_close_to_tell": 1}, "on_each_pair's_order": {"agree": 6, "disagree": 0}, "mean_difference": 0.025, "mean_absolute_difference_as_percent_of_the_mean_size": 4.1, "mean_absolute_difference_in_changes_between_members_as_percent_of_their_mean_size": 7.4}}}]}